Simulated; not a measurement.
{"solid": "TiF3", "about": "A crystal that was tested as a rival to conductors in their atomic layer deposition. It may be unstable, or no solid at these temperatures. It was relaxed from 2 structures of databases, of which the lowest goes on, with no shaking. No other forms were searched, so this needn't be the lowest or the usual one.", "method": "Plane-wave PAW DFT, with no Hubbard U or spin–orbit coupling. rev-vdW-DF2 made the structures, and the other functionals are single points on those. Each energy had a search for lower electronic states, and is extrapolated to no smearing. optB88-vdW is close kin to rev-vdW-DF2, so their agreement shows little, and RPBE has no dispersion, which leaves layered and molecular crystals strained or unbound. Every functional's thermal terms come from rev-vdW-DF2's harmonic phonons (by phonopy), at a fixed volume, with no electronic, magnetic or configurational entropy. Melting, sublimation and other changes of phase are ignored.", "lab_check": "This sort of solid hasn't been checked against measurements here.", "formation_in_eV_an_atom": {"from": "solid Ti and F₂ as an ideal gas at 1 bar", "static_energy": {"rev-vdW-DF2": -3.431, "r²SCAN+rVV10": -3.67, "optB88-vdW": -3.519, "RPBE": -3.249}, "agreement_on_that": "The methods agree on the sign, and range over 0.42 eV an atom, or 12% of their mean.", "enthalpy_at_298_K": {"rev-vdW-DF2": -3.418, "r²SCAN+rVV10": -3.657, "optB88-vdW": -3.505, "RPBE": -3.236}, "free_energy_at_200_°C": {"rev-vdW-DF2": -3.125, "r²SCAN+rVV10": -3.364, "optB88-vdW": -3.212, "RPBE": -2.943}, "free_energy_at_300_°C": {"rev-vdW-DF2": -3.065, "r²SCAN+rVV10": -3.304, "optB88-vdW": -3.153, "RPBE": -2.883}, "free_energy_at_400_°C": {"rev-vdW-DF2": -3.006, "r²SCAN+rVV10": -3.245, "optB88-vdW": -3.094, "RPBE": -2.824}}, "in_rev-vdW-DF2": {"space_group": "Pm-3m (221)", "begun_in": "P-1", "volume_in_Å³_an_atom": 15.13, "shortest_distances_in_Å": {"F–F": 2.776, "F–Ti": 1.963}, "structure": {"cell": {"a_Å": 5.553, "b_Å": 5.553, "c_Å": 5.553, "alpha": 60.0, "beta": 60.0, "gamma": 60.0}, "fractional_positions": "Ti 0.0000 0.0000 0.0000; Ti 0.5000 0.5000 0.5000; F 0.2500 0.7508 0.2500; F 0.2509 0.7500 0.7500; F 0.7500 0.2492 0.7500; F 0.2491 0.2509 0.7500; F 0.7491 0.2500 0.2500; F 0.7509 0.7491 0.2500"}, "other_forms": [{"space_group": "Pm-3m (221)", "higher_by_eV_an_atom": 0.002}], "phonons": {"atoms_in_the_supercell": 48, "highest_in_cm⁻¹_with_no_LO–TO_splitting": 507, "zero_point_energy_in_eV_an_atom": 0.052, "entropy_at_298_K_in_J/K_a_mole_of_formula_units": 93.7}}, "moments_in_μB": {"rev-vdW-DF2": {"largest_on_an_atom": 0.92, "net_a_formula_unit": 1.0}, "r²SCAN+rVV10": {"largest_on_an_atom": 0.91, "net_a_formula_unit": 1.0}, "optB88-vdW": {"largest_on_an_atom": 0.92, "net_a_formula_unit": 1.0}, "RPBE": {"largest_on_an_atom": 0.92, "net_a_formula_unit": 1.0}}, "doubts": ["Only collinear magnetic orders that fit this cell were searched. Without a U these functionals describe such a salt's open d shells poorly."], "run_times": ["rev-vdW-DF2 relaxation of a crystal, 4 runs (4 to 8 atoms): 5 to 17 s each on 16 vCPUs (AMD EPYC).", "rev-vdW-DF2 single point, with a search for lower electronic states, 4 runs (4 to 8 atoms): 9 to 24 s each on 16 vCPUs (AMD EPYC).", "r²SCAN+rVV10 single point, with a search for lower electronic states (8 atoms): 85 s on 16 vCPUs (AMD EPYC).", "optB88-vdW single point, with a search for lower electronic states (8 atoms): 17 s on 16 vCPUs (AMD EPYC).", "RPBE single point, with a search for lower electronic states (8 atoms): 15 s on 16 vCPUs (AMD EPYC).", "rev-vdW-DF2 forces for phonopy's finite displacements, in the DFT code (48 atoms): 148 s on 16 vCPUs (AMD EPYC)."]}